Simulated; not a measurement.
{"formula": "FrK2Sb", "space_group": "Fm-3m", "property": "Bader charges", "method": {"name": "r²SCAN+rVV10, with Bader's analysis of the density", "program": "our DFT code", "known_error": "In our tests on over 100 crystals, our DFT code's and VASP's mean charges of an element differed by 0.01 e in the median, and by about 0.3 e at most, in perchlorates, where our DFT code's match a calculation with all the electrons."}, "notes": ["A Bader charge is not an oxidation state: in a salt it's usually smaller, and in an alloy it also counts how the atoms share the space.", "Our own script averages the atoms' charges, and gives any maximum of the density on a bond between two like atoms of a non-metal or metalloid to those atoms.", "The values leave out spin–orbit coupling.", "The remaining notes are on the crystal's structure and ground state.", "Nearly all the compounds of Fr from which the hull is built are copies of like elements' compounds, so a missing competing phase is likelier than usual.", "The gap in r²SCAN+rVV10 is typically 20 to 30% too narrow, by our tests.", "With spin–orbit coupling a gap in r²SCAN+rVV10 is usually too narrow, so it needn't be nearer the real one than the gap without."], "structure": {"cell": {"a": 8.627}, "sites": [["Fr", "4a", 0, 0, 0], ["K", "8c", 0.25, 0.25, 0.25], ["Sb", "4b", 0.5, 0.5, 0.5]], "relaxed_in": "r²SCAN+rVV10", "starting_structure": "a guess, made by putting other elements into another crystal's structure, with its cell estimated from like compounds, by learned potentials and a fit to DFT's volumes"}, "values": {"mean_charges_e": {"Fr": 0.6, "K": 0.72, "Sb": -2.03}, "mean_basin_volumes_Å3": {"Fr": 44.5, "K": 23.3, "Sb": 69.5}}, "ground_state": {"method": "r²SCAN+rVV10", "program": "our DFT code", "energy_above_hull_meV_per_atom": 0, "magnetic_order": "none"}, "run_times": {"this_property": ["Our DFT code, r²SCAN+rVV10 single point with Bader charges (4 atoms, 6×6×6 k-mesh): 14 s on 4 vCPUs (Intel Xeon)."]}}